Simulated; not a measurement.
{"material": "Pmc2₁ InGaN₂(100) [wurtzite (11-20)] on P2₁/c Ca₃WO₆(001)", "family": "junctions of semiconductors and insulators", "design": {"substrate": "Ca3WO6", "film": "InGaN2", "fit": 1}, "method": "One abrupt interface between two stoichiometric slabs in vacuum, at 0 K, with the film strained to the substrate. Indices are on the axes of each space group's standard setting. Each crystal was relaxed beforehand in r²SCAN+rVV10 in VASP. The learned potential PET-MAD ranked its faces and endings, and with D3 chose the arrangement, and but for magnetic metals and some other magnets set the film's thinning and inner displacements and each slab's far face, which DFT holds as they are. r²SCAN+rVV10 in our DFT code (PAW, 480 eV, dipole correction) relaxed up to 6 Å on each side of the interface, and the same atoms of each slab alone, for up to three pairs of endings. The values are those of the pair with the highest work of separation less the cost of its two cuts, which is the potential's less what the bare slabs gain in DFT. Band edges are those of the unstrained bulk crystals in HSE06, plus any spin–orbit shift from r²SCAN in VASP, lined up by the atoms' potentials in each slab's middle, and followed to the interface along any field there.", "check_against_measurements": {"summary": "The valence offsets were compared with published measurements on 103 pairs, whatever face was measured, and the conduction offsets on 40, many of them derived from measured gaps. They were 0.91 and 0.93 eV off (root mean square). Half of the valence offsets were within 0.38 eV, but 19 missed by over 1 eV, and the worst by 3.9 eV. Sorted afterwards, those with a face that is said to be made neutral by a partly filled plane, or with a warning of a field, did no better than predicting no change, and those with a gap of over 6 eV were about 1.2 eV off. The work and the dipole are unchecked. About a fifth of the library was added after this comparison: most of its magnets, ordered alloys and semimetals, every crystal of over 24 atoms, and those with Pr, Nd or a noble gas.", "properties": {"valence offset": {"bar": "missed, with a mean error in a change of 0.92 eV, against a bar of 0.35 and 1.76 for predicting no change", "least_change_taken_as_resolved": "0.95 eV"}, "conduction offset": {"bar": "missed, with a mean error in a change of 0.70 eV, against a bar of 0.35 and 1.42 for predicting no change", "least_change_taken_as_resolved": "0.95 eV"}}}, "warnings": ["Under this face, InGaN₂'s ordered cell has planes with unlike shares of In and Ga, where a random alloy's are alike. So its bare levels and the values belong to this ordering and ending, and needn't be the alloy's.", "InGaN₂ is a small ordered cell, which stands for a crystal whose mixed atoms are usually disordered. Its gap and band edges may differ from a random one's by a few tenths of an eV.", "Nothing tests how far the two crystals would react in time, or whether this interface could be grown. Other faces, endings or oxygen contents can give very different values."], "substrate": {"formula": "Ca3WO6", "space_group": "P2_1/c", "lattice_lengths_A": [5.518, 5.811, 9.664], "face": "(001)", "cells_in_the_ending": 1, "outer_planes_before_relaxing": "Ca₂O, O at 0.4 Å, O₂ at 1.7 Å, CaW at 2.2 Å", "on_the_relaxed_bare_face": "each element's outermost atom lies at a depth of 0.0 Å for O, 0.3 Å for Ca and 2.1 Å for W", "hse06_gap_eV": 4.62, "r2scan_rvv10_gap_without_spin_orbit_coupling_eV": 3.63, "spin_orbit_coupling_included": true, "bare_ionisation_energy_eV": 6.13, "bare_electron_affinity_eV": 1.51}, "film": {"formula": "InGaN2", "space_group": "Pmc2_1", "lattice_lengths_A": [3.341, 5.848, 5.45], "face": "(100)", "cells_in_the_ending": 1, "outer_planes_before_relaxing": "In₂N₂, Ga₂N₂ at 1.7 Å", "on_the_relaxed_bare_face": "each element's outermost atom lies at a depth of 0.0 Å for N, 0.1 Å for In and 1.6 Å for Ga", "note": "The lattice lengths are the unstrained crystal's, and the bare levels the strained film's.", "hse06_gap_eV": 1.59, "r2scan_rvv10_gap_without_spin_orbit_coupling_eV": 0.82, "spin_orbit_coupling_included": true, "bare_ionisation_energy_eV": 5.56, "bare_electron_affinity_eV": 3.96}, "fit": "1 cell of InGaN₂(100) on 1 of Ca₃WO₆(001), with [001] along [100], in 32.1 Å² and 106 atoms; the film is strained by +1.3% and −0.6% in the plane and −0.1% along its normal", "values": {"valence_offset_eV": 2.53, "conduction_offset_eV": -0.49, "work_of_separation_J_per_m2": 2.35, "shortest_distance_across_A": 2.12, "interface_dipole_eV": 1.96, "alignment": "straddling (type I), with the lower conduction edge in InGaN₂ and the higher valence edge in InGaN₂"}, "standard_errors": {}, "definitions": {"valence_offset_eV": "The film's valence edge less the substrate's.", "conduction_offset_eV": "The film's conduction edge less the substrate's.", "work_of_separation_J_per_m2": "The energy to part the interface into two relaxed slabs, with the film still strained.", "shortest_distance_across_A": "The shortest distance between an atom of the substrate and one of the film.", "interface_dipole_eV": "How far joining raises the film's levels against the substrate's, from where a common vacuum level puts them."}, "search": ["the learned potential PET-MAD, with D3's dispersion, relaxed 64 placings of 4 pairs of endings, and has a work of separation of 2.34 J/m² for this one", "Ca₃WO₆ ends, before relaxing and in one cell of its face, in Ca₂O, O at 0.4 Å, O₂ at 1.7 Å, CaW at 2.2 Å", "InGaN₂ ends, before relaxing and in one cell of its face, in In₂N₂, Ga₂N₂ at 1.7 Å", "InGaN₂'s indices are on its ordered cell's axes, and its (100) is the (11-20) face of its parent wurtzite"], "other_endings": ["in the same DFT with InGaN₂ ending in Ga₂N₂, In₂N₂ at 1.7 Å, which ranks 0.13 J/m² behind: valence offset +2.36 eV, conduction offset −0.67 eV, dipole +2.93 eV and work of separation 2.22 J/m², with a bare ionisation energy of 6.70 eV for InGaN₂ and Ga–O nearest across (its joined cell's furthest atom, of Ca, moved 0.49 Å)", "in the same DFT with Ca₃WO₆ ending in O₂, CaW at 0.6 Å, O₂ at 1.1 Å, Ca₂O at 2.5 Å, which ranks 0.23 J/m² behind: valence offset +1.70 eV, conduction offset −1.32 eV, dipole +0.27 eV and work of separation 2.12 J/m², with a bare ionisation energy of 6.99 eV for Ca₃WO₆ and N–W nearest across (its joined cell's furthest atom, of O, moved 0.42 Å)"], "bonding": "shortest distance across 2.12 Å (In–O, the film's atom first); contacts within 1.17 times their covalent radii and 0.7 Å of both atoms' shortest: In–O 6.2 per nm² at 2.12–2.28 Å, N–Ca 6.2 per nm² at 2.31–2.34 Å", "structure": {"cell_A": [[5.518, 0.0, 0.0], [0.0, 5.811, 0.0], [0.0, 0.0, 56.0]], "symbols": "O O Ca W O O O Ca Ca O O O Ca W O O O Ca Ca O O O Ca W O O O Ca Ca O O O Ca W O O O Ca Ca O O O Ca W O O O Ca Ca O Ga Ga N N In In N N Ga Ga N N In In N N Ga Ga N N In In N N Ga Ga N N In In N N Ga Ga N N In In N N Ga Ga N N In In N N Ga Ga N N In In N N", "substrate_atoms": 50, "positions_from_the_learned_potential_A": [[0.95, 4.42, 6.82], [1.64, 1.13, 7.35], [2.79, 3.07, 7.39], [0.29, 5.8, 7.78], [4.19, 4.71, 8.09], [4.6, 1.49, 7.98], [0.9, 5.41, 9.46], [3.06, 0.41, 9.45], [5.45, 3.16, 9.5], [2.24, 2.67, 9.69], [3.8, 4.5, 10.98], [4.4, 1.84, 11.07], [0.09, 5.79, 11.57], [2.84, 2.92, 11.5], [1.28, 3.92, 11.92], [1.94, 1.3, 12.08], [3.49, 3.22, 13.31], [0.18, 2.56, 13.46], [2.75, 5.46, 13.56], [4.96, 0.31, 13.71], [0.99, 4.21, 14.93], [1.65, 1.02, 15.1], [2.83, 2.91, 15.5], [0.07, 0.0, 15.5], [4.02, 4.8, 15.9], [4.67, 1.6, 16.07], [0.7, 5.5, 17.3], [2.91, 0.35, 17.44], [5.49, 3.25, 17.54], [2.18, 2.59, 17.69], [3.73, 4.51, 18.92], [4.38, 1.89, 19.08], [0.05, 0.0, 19.48], [2.81, 2.91, 19.48], [1.24, 3.92, 19.89], [1.89, 1.3, 20.05], [3.44, 3.23, 21.28], [0.12, 2.56, 21.42], [2.68, 5.46, 21.53], [4.92, 0.29, 21.65], [0.89, 4.17, 23.0], [1.57, 0.99, 23.11], [2.82, 2.9, 23.44], [5.46, 5.81, 23.45], [3.86, 4.86, 23.8], [4.62, 1.63, 23.95], [0.45, 5.54, 25.32], [2.71, 0.41, 25.33], [0.19, 3.13, 25.28], [2.35, 2.64, 25.62], [3.13, 0.81, 48.86], [0.37, 2.22, 48.87], [4.94, 0.67, 49.18], [2.18, 2.36, 49.18], [0.26, 5.39, 47.56], [3.02, 3.45, 47.56], [2.44, 5.5, 47.45], [5.2, 3.34, 47.45], [3.05, 0.6, 45.78], [0.29, 2.43, 45.78], [5.01, 0.66, 45.83], [2.25, 2.37, 45.83], [0.29, 5.42, 44.15], [3.05, 3.41, 44.15], [2.47, 5.49, 44.15], [5.23, 3.35, 44.15], [3.05, 0.58, 42.48], [0.29, 2.45, 42.48], [5.0, 0.68, 42.48], [2.24, 2.35, 42.48], [0.29, 5.42, 40.81], [3.05, 3.41, 40.81], [2.47, 5.49, 40.81], [5.23, 3.35, 40.81], [3.05, 0.58, 39.14], [0.29, 2.45, 39.14], [5.0, 0.68, 39.14], [2.24, 2.35, 39.14], [0.29, 5.42, 37.47], [3.05, 3.41, 37.47], [2.47, 5.49, 37.47], [5.23, 3.35, 37.47], [3.05, 0.58, 35.8], [0.29, 2.45, 35.8], [5.0, 0.68, 35.8], [2.24, 2.35, 35.8], [0.29, 5.42, 34.13], [3.05, 3.41, 34.13], [2.47, 5.49, 34.13], [5.23, 3.35, 34.13], [3.05, 0.58, 32.46], [0.29, 2.45, 32.46], [5.0, 0.68, 32.46], [2.24, 2.35, 32.46], [0.29, 5.42, 30.8], [3.04, 3.4, 30.78], [2.47, 5.48, 30.82], [5.22, 3.35, 30.82], [3.04, 0.55, 29.14], [0.27, 2.46, 29.13], [4.99, 0.69, 29.11], [2.22, 2.32, 29.12], [0.37, 5.37, 27.56], [3.04, 3.39, 27.46], [2.49, 5.46, 27.54], [5.18, 3.35, 27.53]], "relaxed_positions_A": [[0.95, 4.42, 6.82], [1.64, 1.13, 7.35], [2.79, 3.07, 7.39], [0.29, 5.8, 7.78], [4.19, 4.71, 8.09], [4.6, 1.49, 7.98], [0.9, 5.41, 9.46], [3.06, 0.41, 9.45], [5.45, 3.16, 9.5], [2.24, 2.67, 9.69], [3.8, 4.5, 10.98], [4.4, 1.84, 11.07], [0.09, 5.79, 11.57], [2.84, 2.92, 11.5], [1.28, 3.92, 11.92], [1.94, 1.3, 12.08], [3.49, 3.22, 13.31], [0.18, 2.56, 13.46], [2.75, 5.46, 13.56], [4.96, 0.31, 13.71], [0.99, 4.21, 14.93], [1.65, 1.02, 15.1], [2.83, 2.91, 15.5], [0.07, 0.0, 15.5], [4.02, 4.8, 15.9], [4.67, 1.6, 16.07], [0.7, 5.5, 17.3], [2.91, 0.35, 17.44], [5.49, 3.25, 17.54], [2.18, 2.59, 17.69], [3.73, 4.51, 18.92], [4.38, 1.89, 19.08], [0.05, 0.0, 19.48], [2.81, 2.91, 19.48], [1.24, 3.92, 19.89], [1.89, 1.3, 20.05], [3.44, 3.23, 21.27], [0.13, 2.55, 21.43], [2.69, 5.47, 21.55], [4.92, 0.29, 21.64], [0.9, 4.18, 22.99], [1.57, 1.01, 23.1], [2.82, 2.91, 23.45], [5.47, 5.81, 23.45], [3.86, 4.88, 23.78], [4.63, 1.64, 23.93], [0.44, 5.55, 25.31], [2.72, 0.42, 25.35], [0.2, 3.12, 25.31], [2.35, 2.64, 25.63], [3.12, 0.81, 48.88], [0.36, 2.22, 48.89], [4.93, 0.67, 49.2], [2.17, 2.36, 49.2], [0.26, 5.39, 47.57], [3.01, 3.45, 47.58], [2.43, 5.5, 47.47], [5.19, 3.34, 47.47], [3.04, 0.6, 45.8], [0.28, 2.43, 45.8], [5.0, 0.66, 45.85], [2.24, 2.37, 45.85], [0.28, 5.43, 44.17], [3.04, 3.42, 44.17], [2.46, 5.49, 44.17], [5.22, 3.35, 44.17], [3.04, 0.58, 42.5], [0.28, 2.45, 42.5], [4.99, 0.68, 42.5], [2.23, 2.35, 42.5], [0.28, 5.43, 40.83], [3.04, 3.42, 40.83], [2.46, 5.49, 40.83], [5.22, 3.35, 40.83], [3.04, 0.58, 39.16], [0.28, 2.45, 39.16], [4.99, 0.68, 39.16], [2.23, 2.35, 39.16], [0.28, 5.43, 37.49], [3.04, 3.42, 37.49], [2.46, 5.49, 37.49], [5.22, 3.35, 37.49], [3.04, 0.58, 35.82], [0.28, 2.45, 35.82], [4.99, 0.68, 35.82], [2.23, 2.35, 35.82], [0.28, 5.43, 34.15], [3.04, 3.42, 34.15], [2.46, 5.49, 34.15], [5.22, 3.35, 34.15], [3.04, 0.58, 32.48], [0.28, 2.45, 32.48], [4.99, 0.68, 32.48], [2.23, 2.35, 32.48], [0.28, 5.43, 30.82], [3.03, 3.4, 30.8], [2.46, 5.48, 30.84], [5.21, 3.35, 30.83], [3.03, 0.55, 29.16], [0.26, 2.46, 29.15], [4.99, 0.69, 29.12], [2.22, 2.32, 29.13], [0.36, 5.36, 27.58], [3.04, 3.39, 27.49], [2.49, 5.46, 27.55], [5.18, 3.35, 27.54]], "largest_force_eV_per_A": 0.005}, "run_times": ["structure search with the learned potential PET-MAD and D3 (106 atoms): 278 s on 16 vCPUs (Intel Xeon).", "r²SCAN+rVV10 potentials and edges of a bulk crystal in our DFT code, 2 runs (8 to 20 atoms): 4 to 10 s each on 16 vCPUs (AMD EPYC, Intel Xeon).", "HSE06 band edges of a bulk crystal in our DFT code (20 atoms): 14 s on 60 vCPUs (Intel Xeon).", "HSE06 band edges of a bulk crystal in our DFT code (8 atoms): 22 s on 16 vCPUs (AMD EPYC).", "r²SCAN+rVV10 relaxation of a slab in our DFT code, 7 runs (50 to 106 atoms): 28 to 388 s each on 16 vCPUs (AMD EPYC).", "r²SCAN+rVV10 single point of a slab in our DFT code, 7 runs (50 to 106 atoms): 24 to 137 s each on 16 vCPUs (AMD EPYC)."]}